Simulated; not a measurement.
{"material": "Fm-3m MgO(100) on I4/mmm K₂HgO₂(001)", "family": "junctions of semiconductors and insulators", "design": {"substrate": "K2HgO2", "film": "MgO", "fit": 1}, "method": "One abrupt interface between two stoichiometric slabs in vacuum, at 0 K, with the film strained to the substrate. Indices are on the axes of each space group's standard setting. Each crystal was relaxed beforehand in r²SCAN+rVV10 in VASP. The learned potential PET-MAD ranked its faces and endings, and with D3 chose the arrangement, and but for magnetic metals and some other magnets set the film's thinning and inner displacements and each slab's far face, which DFT holds as they are. r²SCAN+rVV10 in our DFT code (PAW, 480 eV, dipole correction) relaxed up to 6 Å on each side of the interface, and the same atoms of each slab alone, for up to three pairs of endings. The values are those of the pair with the highest work of separation less the cost of its two cuts, which is the potential's less what the bare slabs gain in DFT. Band edges are those of the unstrained bulk crystals in HSE06, plus any spin–orbit shift from r²SCAN in VASP, lined up by the atoms' potentials in each slab's middle, and followed to the interface along any field there.", "check_against_measurements": {"summary": "The valence offsets were compared with published measurements on 103 pairs, whatever face was measured, and the conduction offsets on 40, many of them derived from measured gaps. They were 0.91 and 0.93 eV off (root mean square). Half of the valence offsets were within 0.38 eV, but 19 missed by over 1 eV, and the worst by 3.9 eV. Sorted afterwards, those with a face that is said to be made neutral by a partly filled plane, or with a warning of a field, did no better than predicting no change, and those with a gap of over 6 eV were about 1.2 eV off. The work and the dipole are unchecked. About a fifth of the library was added after this comparison: most of its magnets, ordered alloys and semimetals, every crystal of over 24 atoms, and those with Pr, Nd or a noble gas.", "properties": {"valence offset": {"bar": "missed, with a mean error in a change of 0.92 eV, against a bar of 0.35 and 1.76 for predicting no change", "least_change_taken_as_resolved": "0.95 eV"}, "conduction offset": {"bar": "missed, with a mean error in a change of 0.70 eV, against a bar of 0.35 and 1.42 for predicting no change", "least_change_taken_as_resolved": "0.95 eV"}}}, "known_limit": "Our DFT code often warns that a k-mesh, which is shifted off Γ, lacks the crystal's symmetry. For 107 bulk crystals with that warning, the HSE06 gaps were within 0.1 eV of VASP's. Its effect on the slabs is untested.", "warnings": ["Nothing tests how far the two crystals would react in time, or whether this interface could be grown. Other faces, endings or oxygen contents can give very different values."], "substrate": {"formula": "K2HgO2", "space_group": "I4/mmm", "lattice_lengths_A": [3.856, 3.856, 13.988], "face": "(001)", "cells_in_the_ending": 1, "outer_planes_before_relaxing": "K, O at 0.4 Å, Hg at 2.4 Å", "on_the_relaxed_bare_face": "each element's outermost atom lies at a depth of 0.0 Å for K, 0.4 Å for O and 2.4 Å for Hg", "hse06_gap_eV": 3.29, "r2scan_rvv10_gap_without_spin_orbit_coupling_eV": 2.36, "spin_orbit_coupling_included": true, "bare_ionisation_energy_eV": 3.84, "bare_electron_affinity_eV": 0.56}, "film": {"formula": "MgO", "space_group": "Fm-3m", "lattice_lengths_A": [4.185, 4.185, 4.185], "face": "(100)", "cells_in_the_ending": 1, "outer_planes_before_relaxing": "MgO, MgO at 2.1 Å", "on_the_relaxed_bare_face": "each element's outermost atom lies at a depth of 0.0 Å for O and 0.0 Å for Mg", "note": "The lattice lengths are the unstrained crystal's, and the bare levels the strained film's.", "hse06_gap_eV": 6.69, "r2scan_rvv10_gap_without_spin_orbit_coupling_eV": 5.78, "spin_orbit_coupling_included": false, "bare_ionisation_energy_eV": 6.4, "bare_electron_affinity_eV": -0.3}, "fit": "8 cells of MgO(100) on 5 of K₂HgO₂(001), with [010] along [2-10], in 74.3 Å² and 219 atoms; the film is strained by +3.0% and +3.0% in the plane and −1.4% along its normal", "values": {"valence_offset_eV": -1.15, "conduction_offset_eV": 2.26, "work_of_separation_J_per_m2": 0.27, "shortest_distance_across_A": 2.61, "interface_dipole_eV": 1.41, "alignment": "straddling (type I), with the lower conduction edge in K₂HgO₂ and the higher valence edge in K₂HgO₂"}, "standard_errors": {}, "definitions": {"valence_offset_eV": "The film's valence edge less the substrate's.", "conduction_offset_eV": "The film's conduction edge less the substrate's.", "work_of_separation_J_per_m2": "The energy to part the interface into two relaxed slabs, with the film still strained.", "shortest_distance_across_A": "The shortest distance between an atom of the substrate and one of the film.", "interface_dipole_eV": "How far joining raises the film's levels against the substrate's, from where a common vacuum level puts them."}, "search": ["the learned potential PET-MAD, with D3's dispersion, relaxed 32 placings, and has a work of separation of 0.44 J/m² for this one", "K₂HgO₂ ends, before relaxing and in one cell of its face, in K, O at 0.4 Å, Hg at 2.4 Å", "MgO ends, before relaxing and in one cell of its face, in MgO, MgO at 2.1 Å"], "other_endings": [], "bonding": "shortest distance across 2.61 Å (Mg–O, the film's atom first); contacts within 1.17 times their covalent radii and 0.7 Å of both atoms' shortest: O–K 8.1 per nm² at 2.72–3.04 Å, Mg–K 10.8 per nm² at 2.94–3.61 Å", "structure": {"cell_A": [[3.856, 7.712, 0.0], [-7.712, 3.856, 0.0], [0.0, 0.0, 51.2]], "symbols": "K O Hg O K K O Hg O K K O Hg O K K O Hg O K K O Hg O K K O Hg O K K O Hg O K K O Hg O K K O Hg O K K O Hg O K K O Hg O K K O Hg O K K O Hg O K K O Hg O K K O Hg O K Mg O Mg O Mg O Mg O Mg O Mg O Mg O Mg O Mg O Mg O Mg O Mg O Mg O Mg O Mg O Mg O Mg O Mg O Mg O Mg O Mg O Mg O Mg O Mg O Mg O Mg O Mg O Mg O Mg O Mg O Mg O Mg O Mg O Mg O Mg O Mg O Mg O Mg O Mg O Mg O Mg O Mg O Mg O Mg O Mg O Mg O Mg O Mg O Mg O Mg O Mg O Mg O Mg O Mg O Mg O Mg O Mg O Mg O Mg O Mg O Mg O Mg O Mg O Mg O Mg O Mg O Mg O Mg O Mg O Mg O Mg O Mg O", "substrate_atoms": 75, "positions_from_the_learned_potential_A": [[-1.92, 5.79, 6.73], [0.01, 7.72, 7.15], [-3.85, 3.86, 9.12], [-3.86, 3.86, 11.09], [-1.93, 5.78, 11.48], [-3.86, 3.86, 13.72], [-1.93, 5.78, 14.11], [-1.93, 5.78, 16.1], [-1.93, 5.78, 18.08], [-3.86, 3.86, 18.47], [-1.93, 5.78, 20.71], [-0.0, 7.72, 21.0], [-3.92, 3.97, 23.41], [-3.99, 4.01, 25.42], [-1.92, 5.93, 25.28], [-1.92, 9.64, 6.73], [-3.85, 3.86, 7.15], [-3.85, 7.71, 9.12], [-3.86, 7.71, 11.09], [-1.93, 9.64, 11.48], [-3.86, 7.71, 13.72], [-1.93, 9.64, 14.11], [-1.93, 9.64, 16.1], [-1.93, 9.64, 18.08], [-3.86, 7.71, 18.47], [-1.93, 9.64, 20.71], [-3.84, 3.86, 21.44], [-3.86, 7.71, 22.98], [-3.88, 7.71, 24.95], [-1.81, 9.53, 25.23], [-5.78, 5.79, 6.73], [-3.85, 7.72, 7.15], [-7.71, 3.86, 9.12], [3.85, 7.71, 11.09], [-5.78, 5.78, 11.48], [0.0, 0.0, 13.72], [-5.78, 5.78, 14.11], [-5.78, 5.78, 16.1], [-5.78, 5.78, 18.08], [0.0, 0.0, 18.47], [-5.78, 5.78, 20.71], [-3.85, 7.71, 21.02], [-3.81, 11.46, 23.4], [-3.76, 11.42, 25.42], [-5.93, 5.9, 25.22], [1.93, 5.79, 6.73], [-7.7, 3.86, 7.15], [0.0, 3.86, 9.12], [-0.01, 3.86, 11.09], [1.93, 5.78, 11.48], [-0.0, 3.86, 13.72], [1.93, 5.78, 14.11], [1.93, 5.78, 16.1], [1.93, 5.78, 18.08], [-0.0, 3.86, 18.47], [1.93, 5.78, 20.71], [3.85, 7.71, 21.44], [-0.09, 3.85, 22.97], [-0.18, 3.84, 24.93], [1.88, 5.62, 25.28], [-1.92, 1.93, 6.73], [0.01, 3.86, 7.15], [0.0, 7.71, 9.12], [-0.01, 7.71, 11.09], [-1.93, 1.93, 11.48], [-0.0, 7.71, 13.72], [-1.93, 1.93, 14.11], [-1.93, 1.93, 16.1], [-1.93, 1.93, 18.08], [-0.0, 7.71, 18.47], [-1.93, 1.93, 20.71], [0.0, 3.85, 21.0], [0.08, 7.72, 22.97], [0.13, 7.72, 24.94], [-1.94, 1.92, 25.32], [-5.31, 7.25, 44.45], [-3.39, 6.28, 44.47], [-3.38, 6.28, 42.39], [-5.31, 7.25, 42.38], [-1.46, 5.32, 40.33], [-3.39, 6.28, 40.31], [-3.38, 6.28, 38.26], [-2.42, 8.21, 38.26], [-5.31, 7.25, 36.2], [-3.38, 6.28, 36.2], [-3.38, 6.28, 34.14], [-4.35, 4.35, 34.14], [-5.3, 7.23, 32.06], [-3.39, 6.28, 32.09], [-3.42, 6.23, 29.99], [-5.3, 7.24, 30.03], [-5.28, 7.27, 28.0], [-3.34, 6.27, 27.91], [-3.39, 11.1, 44.45], [-1.46, 10.14, 44.47], [-1.46, 10.14, 42.39], [-3.39, 11.1, 42.38], [0.47, 9.17, 40.33], [-1.46, 10.14, 40.31], [-1.46, 10.14, 38.26], [-4.35, 4.35, 38.26], [-3.38, 11.1, 36.2], [-1.46, 10.14, 36.2], [-1.46, 10.14, 34.14], [-2.42, 8.21, 34.14], [-3.37, 11.11, 32.06], [-1.46, 10.14, 32.08], [-1.49, 10.19, 29.93], [-3.38, 11.12, 30.0], [-3.51, 11.19, 27.52], [-1.44, 10.06, 27.84], [-4.35, 4.35, 44.45], [-2.42, 3.39, 44.47], [-2.42, 3.39, 42.39], [-4.35, 4.35, 42.38], [-0.5, 2.43, 40.33], [-2.42, 3.39, 40.31], [-2.42, 3.39, 38.26], [-1.46, 5.32, 38.26], [-4.35, 4.35, 36.2], [-2.42, 3.39, 36.2], [-2.42, 3.39, 34.14], [0.47, 9.17, 34.14], [-4.36, 4.35, 32.06], [-2.42, 3.38, 32.09], [-2.46, 3.38, 30.0], [-4.35, 4.34, 30.0], [-4.23, 4.26, 27.52], [-2.35, 3.37, 27.93], [-1.46, 5.32, 44.45], [0.47, 4.35, 44.47], [0.47, 4.35, 42.39], [-1.46, 5.32, 42.38], [-5.32, 7.25, 40.33], [0.47, 4.35, 40.31], [0.47, 4.35, 38.26], [1.44, 6.28, 38.26], [-1.46, 5.32, 36.2], [0.47, 4.35, 36.2], [0.47, 4.35, 34.14], [-0.49, 2.43, 34.14], [-1.47, 5.31, 32.08], [0.48, 4.35, 32.1], [0.5, 4.34, 30.05], [-1.46, 5.31, 30.07], [-1.42, 5.29, 28.08], [0.5, 4.4, 28.0], [-2.42, 8.21, 44.45], [-0.49, 7.25, 44.47], [-0.49, 7.25, 42.39], [-2.42, 8.21, 42.38], [1.43, 6.28, 40.33], [-0.49, 7.25, 40.31], [-0.49, 7.25, 38.26], [0.47, 9.17, 38.26], [-2.42, 8.21, 36.2], [-0.49, 7.25, 36.2], [-0.49, 7.25, 34.14], [-1.46, 5.32, 34.14], [-2.43, 8.22, 32.06], [-0.5, 7.25, 32.1], [-0.52, 7.26, 30.05], [-2.44, 8.22, 30.03], [-2.46, 8.18, 28.0], [-0.52, 7.2, 28.0], [0.47, 9.17, 44.45], [2.4, 8.21, 44.47], [2.4, 8.21, 42.39], [0.47, 9.17, 42.38], [-3.39, 11.1, 40.33], [2.4, 8.21, 40.31], [2.4, 8.21, 38.26], [-0.49, 2.43, 38.26], [0.47, 9.17, 36.2], [2.4, 8.21, 36.2], [2.4, 8.21, 34.14], [1.44, 6.28, 34.14], [0.46, 9.18, 32.06], [2.4, 8.22, 32.09], [2.44, 8.22, 30.0], [0.46, 9.18, 30.03], [0.43, 9.1, 28.01], [2.32, 8.23, 27.93], [-0.49, 2.43, 44.45], [-6.28, 5.32, 44.47], [-6.28, 5.32, 42.39], [-0.49, 2.43, 42.38], [-4.35, 4.35, 40.33], [-6.28, 5.32, 40.31], [-6.28, 5.32, 38.26], [-5.31, 7.25, 38.26], [-0.49, 2.43, 36.2], [-6.28, 5.32, 36.2], [-6.28, 5.32, 34.14], [-3.38, 11.1, 34.14], [-0.48, 2.42, 32.06], [-6.27, 5.31, 32.08], [-6.25, 5.26, 29.92], [-0.48, 2.43, 30.03], [-0.46, 2.5, 28.0], [-6.3, 5.4, 27.84], [1.43, 6.28, 44.45], [-4.35, 9.17, 44.47], [-4.35, 9.17, 42.39], [1.43, 6.28, 42.38], [-2.42, 8.21, 40.33], [-4.35, 9.17, 40.31], [-4.35, 9.17, 38.26], [-3.38, 11.1, 38.26], [1.44, 6.28, 36.2], [-4.35, 9.17, 36.2], [-4.35, 9.17, 34.14], [-5.31, 7.25, 34.14], [1.45, 6.29, 32.08], [-4.35, 9.18, 32.09], [-4.32, 9.22, 29.99], [1.44, 6.29, 30.07], [1.39, 6.31, 28.08], [-4.4, 9.19, 27.91]], "relaxed_positions_A": [[-1.92, 5.79, 6.73], [0.01, 7.72, 7.15], [-3.85, 3.86, 9.12], [-3.86, 3.86, 11.09], [-1.93, 5.78, 11.48], [-3.86, 3.86, 13.72], [-1.93, 5.78, 14.11], [-1.93, 5.78, 16.1], [-1.93, 5.78, 18.08], [-3.86, 3.86, 18.47], [-1.93, 5.78, 20.71], [-0.0, 7.71, 21.0], [-3.9, 3.93, 23.25], [-3.94, 3.96, 25.24], [-1.95, 5.89, 25.33], [-1.92, 9.64, 6.73], [-3.85, 3.86, 7.15], [-3.85, 7.71, 9.12], [-3.86, 7.71, 11.09], [-1.93, 9.64, 11.48], [-3.86, 7.71, 13.72], [-1.93, 9.64, 14.11], [-1.93, 9.64, 16.1], [-1.93, 9.64, 18.08], [-3.86, 7.71, 18.47], [-1.93, 9.64, 20.71], [-3.85, 3.86, 21.27], [-3.86, 7.71, 22.98], [-3.87, 7.71, 24.94], [-1.84, 9.6, 25.29], [-5.78, 5.79, 6.73], [-3.85, 7.72, 7.15], [-7.71, 3.86, 9.12], [3.85, 7.71, 11.09], [-5.78, 5.78, 11.48], [0.0, 0.0, 13.72], [-5.78, 5.78, 14.11], [-5.78, 5.78, 16.1], [-5.78, 5.78, 18.08], [0.0, 0.0, 18.47], [-5.78, 5.78, 20.71], [-3.86, 7.71, 21.01], [-3.82, 11.5, 23.25], [-3.8, 11.47, 25.25], [-5.89, 5.83, 25.28], [1.93, 5.79, 6.73], [-7.7, 3.86, 7.15], [0.0, 3.86, 9.12], [-0.01, 3.86, 11.09], [1.93, 5.78, 11.48], [0.0, 3.86, 13.72], [1.93, 5.78, 14.11], [1.93, 5.78, 16.1], [1.93, 5.78, 18.08], [0.0, 3.86, 18.47], [1.93, 5.78, 20.71], [3.85, 7.71, 21.28], [-0.06, 3.84, 22.97], [-0.11, 3.84, 24.92], [1.93, 5.67, 25.33], [-1.92, 1.93, 6.73], [0.01, 3.86, 7.15], [0.0, 7.71, 9.12], [-0.01, 7.71, 11.09], [-1.93, 1.93, 11.48], [0.0, 7.71, 13.72], [-1.93, 1.93, 14.11], [-1.93, 1.93, 16.1], [-1.93, 1.93, 18.08], [0.0, 7.71, 18.47], [-1.93, 1.93, 20.71], [0.0, 3.86, 21.0], [0.05, 7.72, 22.97], [0.09, 7.72, 24.92], [-1.94, 1.93, 25.37], [-5.31, 7.24, 44.54], [-3.39, 6.28, 44.56], [-3.39, 6.28, 42.48], [-5.32, 7.24, 42.47], [-1.46, 5.32, 40.42], [-3.39, 6.28, 40.4], [-3.38, 6.28, 38.35], [-2.42, 8.21, 38.35], [-5.31, 7.24, 36.29], [-3.38, 6.28, 36.29], [-3.38, 6.28, 34.22], [-4.35, 4.35, 34.22], [-5.3, 7.24, 32.16], [-3.39, 6.27, 32.16], [-3.4, 6.25, 30.08], [-5.3, 7.24, 30.1], [-5.28, 7.28, 28.08], [-3.35, 6.27, 27.99], [-3.39, 11.1, 44.54], [-1.46, 10.14, 44.56], [-1.46, 10.14, 42.48], [-3.39, 11.1, 42.47], [0.47, 9.17, 40.42], [-1.46, 10.14, 40.4], [-1.46, 10.14, 38.35], [-4.35, 4.35, 38.35], [-3.38, 11.1, 36.29], [-1.46, 10.14, 36.29], [-1.46, 10.14, 34.22], [-2.42, 8.21, 34.22], [-3.38, 11.11, 32.15], [-1.46, 10.14, 32.15], [-1.48, 10.17, 30.04], [-3.39, 11.11, 30.04], [-3.46, 11.15, 27.82], [-1.45, 10.09, 27.94], [-4.35, 4.35, 44.54], [-2.42, 3.39, 44.56], [-2.42, 3.39, 42.48], [-4.35, 4.35, 42.47], [-0.5, 2.42, 40.42], [-2.42, 3.39, 40.4], [-2.42, 3.39, 38.35], [-1.46, 5.32, 38.35], [-4.35, 4.35, 36.29], [-2.42, 3.39, 36.29], [-2.42, 3.39, 34.22], [0.47, 9.17, 34.22], [-4.36, 4.35, 32.15], [-2.43, 3.38, 32.16], [-2.44, 3.38, 30.09], [-4.35, 4.34, 30.04], [-4.27, 4.3, 27.82], [-2.37, 3.37, 28.0], [-1.46, 5.32, 44.54], [0.47, 4.35, 44.56], [0.47, 4.35, 42.48], [-1.46, 5.32, 42.47], [-5.32, 7.24, 40.42], [0.47, 4.35, 40.4], [0.47, 4.35, 38.35], [1.44, 6.28, 38.35], [-1.46, 5.32, 36.29], [0.47, 4.35, 36.29], [0.47, 4.35, 34.22], [-0.49, 2.42, 34.22], [-1.46, 5.31, 32.17], [0.48, 4.35, 32.17], [0.49, 4.34, 30.13], [-1.46, 5.31, 30.14], [-1.42, 5.29, 28.15], [0.5, 4.39, 28.06], [-2.42, 8.21, 44.54], [-0.49, 7.24, 44.56], [-0.49, 7.25, 42.48], [-2.42, 8.21, 42.47], [1.43, 6.28, 40.42], [-0.49, 7.24, 40.4], [-0.49, 7.24, 38.35], [0.47, 9.17, 38.35], [-2.42, 8.21, 36.29], [-0.49, 7.24, 36.29], [-0.49, 7.24, 34.22], [-1.46, 5.32, 34.22], [-2.43, 8.22, 32.16], [-0.5, 7.25, 32.17], [-0.51, 7.25, 30.13], [-2.43, 8.21, 30.1], [-2.45, 8.18, 28.08], [-0.52, 7.21, 28.06], [0.47, 9.17, 44.54], [2.4, 8.21, 44.56], [2.4, 8.21, 42.48], [0.47, 9.17, 42.47], [-3.39, 11.1, 40.42], [2.4, 8.21, 40.4], [2.4, 8.21, 38.35], [-0.49, 2.42, 38.35], [0.47, 9.17, 36.29], [2.4, 8.21, 36.29], [2.4, 8.21, 34.22], [1.44, 6.28, 34.22], [0.46, 9.18, 32.16], [2.4, 8.21, 32.16], [2.42, 8.22, 30.09], [0.46, 9.17, 30.1], [0.44, 9.12, 28.08], [2.35, 8.23, 28.0], [-0.49, 2.42, 44.54], [-6.28, 5.32, 44.56], [-6.28, 5.32, 42.48], [-0.5, 2.42, 42.47], [-4.35, 4.35, 40.42], [-6.28, 5.32, 40.4], [-6.28, 5.32, 38.35], [-5.31, 7.24, 38.35], [-0.49, 2.42, 36.29], [-6.28, 5.32, 36.29], [-6.28, 5.32, 34.22], [-3.38, 11.1, 34.22], [-0.49, 2.42, 32.16], [-6.27, 5.31, 32.15], [-6.25, 5.28, 30.04], [-0.48, 2.42, 30.1], [-0.46, 2.48, 28.08], [-6.28, 5.36, 27.93], [1.43, 6.28, 44.54], [-4.35, 9.17, 44.56], [-4.35, 9.17, 42.48], [1.43, 6.28, 42.47], [-2.42, 8.21, 40.42], [-4.35, 9.17, 40.4], [-4.35, 9.17, 38.35], [-3.38, 11.1, 38.35], [1.44, 6.28, 36.29], [-4.35, 9.17, 36.29], [-4.35, 9.17, 34.22], [-5.31, 7.24, 34.22], [1.44, 6.29, 32.17], [-4.34, 9.18, 32.16], [-4.33, 9.2, 30.08], [1.44, 6.29, 30.14], [1.4, 6.31, 28.15], [-4.38, 9.19, 27.99]], "largest_force_eV_per_A": 0.062}, "run_times": ["structure search with the learned potential PET-MAD and D3 (219 atoms): 303 s on 16 vCPUs (AMD EPYC).", "r²SCAN+rVV10 potentials and edges of a bulk crystal in our DFT code, 2 runs (2 to 5 atoms): 6 to 7 s each on 16 vCPUs (AMD EPYC, Intel Xeon).", "HSE06 band edges of a bulk crystal in our DFT code, 2 runs (2 to 5 atoms): 4 to 10 s each on 16 vCPUs (AMD EPYC).", "r²SCAN+rVV10 relaxation of a slab in our DFT code, 3 runs (75 to 219 atoms): 97 to 1,096 s each on 16 vCPUs (Intel Xeon).", "r²SCAN+rVV10 single point of a slab in our DFT code, 3 runs (75 to 219 atoms): 41 to 634 s each on 16 vCPUs (AMD EPYC, Intel Xeon)."]}